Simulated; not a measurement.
{"material": "Cmcm Sr₃Sn₂O₇(001) on Cm ScAl₃N₄(010) [wurtzite (11-20)]", "family": "junctions of semiconductors and insulators", "design": {"substrate": "ScAl3N4", "film": "Sr3Sn2O7", "fit": 1}, "method": "One abrupt interface between two stoichiometric slabs in vacuum, at 0 K, with the film strained to the substrate. Indices are on the axes of each space group's standard setting. Each crystal was relaxed beforehand in r²SCAN+rVV10 in VASP. The learned potential PET-MAD ranked its faces and endings, and with D3 chose the arrangement, and but for magnetic metals and some other magnets set the film's thinning and inner displacements and each slab's far face, which DFT holds as they are. r²SCAN+rVV10 in our DFT code (PAW, 480 eV, dipole correction) relaxed up to 6 Å on each side of the interface, and the same atoms of each slab alone, for up to three pairs of endings. The values are those of the pair with the highest work of separation less the cost of its two cuts, which is the potential's less what the bare slabs gain in DFT. Band edges are those of the unstrained bulk crystals in HSE06, plus any spin–orbit shift from r²SCAN in VASP, lined up by the atoms' potentials in each slab's middle, and followed to the interface along any field there.", "check_against_measurements": {"summary": "The valence offsets were compared with published measurements on 103 pairs, whatever face was measured, and the conduction offsets on 40, many of them derived from measured gaps. They were 0.91 and 0.93 eV off (root mean square). Half of the valence offsets were within 0.38 eV, but 19 missed by over 1 eV, and the worst by 3.9 eV. Sorted afterwards, those with a face that is said to be made neutral by a partly filled plane, or with a warning of a field, did no better than predicting no change, and those with a gap of over 6 eV were about 1.2 eV off. The work and the dipole are unchecked. About a fifth of the library was added after this comparison: most of its magnets, ordered alloys and semimetals, every crystal of over 24 atoms, and those with Pr, Nd or a noble gas.", "properties": {"valence offset": {"bar": "missed, with a mean error in a change of 0.92 eV, against a bar of 0.35 and 1.76 for predicting no change", "least_change_taken_as_resolved": "0.95 eV"}, "conduction offset": {"bar": "missed, with a mean error in a change of 0.70 eV, against a bar of 0.35 and 1.42 for predicting no change", "least_change_taken_as_resolved": "0.95 eV"}}}, "known_limit": "Our DFT code often warns that a k-mesh, which is shifted off Γ, lacks the crystal's symmetry. For 107 bulk crystals with that warning, the HSE06 gaps were within 0.1 eV of VASP's. Its effect on the slabs is untested.", "warnings": ["ScAl₃N₄ is a small ordered cell, which stands for a crystal whose mixed atoms are usually disordered. Its gap and band edges may differ from a random one's by a few tenths of an eV.", "Nothing tests how far the two crystals would react in time, or whether this interface could be grown. Other faces, endings or oxygen contents can give very different values."], "caution": "Some of these results are doubtful; see the notes after them.", "substrate": {"formula": "ScAl3N4", "space_group": "Cm", "lattice_lengths_A": [11.554, 3.202, 5.592], "face": "(010)", "cells_in_the_ending": 1, "outer_planes_before_relaxing": "ScAl₃N₄, ScAl₃N₄ at 1.6 Å", "on_the_relaxed_bare_face": "each element's outermost atom lies at a depth of 0.0 Å for Sc, 0.1 Å for N and 0.4 Å for Al", "hse06_gap_eV": 5.04, "r2scan_rvv10_gap_without_spin_orbit_coupling_eV": 4.23, "spin_orbit_coupling_included": false, "bare_ionisation_energy_eV": 6.02, "bare_electron_affinity_eV": 0.98}, "film": {"formula": "Sr3Sn2O7", "space_group": "Cmcm", "lattice_lengths_A": [20.533, 5.791, 5.709], "face": "(001)", "cells_in_the_ending": 1, "outer_planes_before_relaxing": "O₂, Sr₃Sn₂O₃ at 1.4 Å, O₄ at 2.9 Å (the cut goes through a plane of O₄, and leaves it partly filled, with O₂)", "on_the_relaxed_bare_face": "each element's outermost atom lies at a depth of 0.0 Å for O, 0.8 Å for Sr and 1.1 Å for Sn", "note": "The lattice lengths are the unstrained crystal's, and the bare levels the strained film's.", "hse06_gap_eV": 4.13, "r2scan_rvv10_gap_without_spin_orbit_coupling_eV": 3.16, "spin_orbit_coupling_included": true, "bare_ionisation_energy_eV": 7.57, "bare_electron_affinity_eV": 3.44}, "fit": "2 cells of Sr₃Sn₂O₇(001) on 2 of ScAl₃N₄(010), with [010] along [001], in 113.1 Å² and 360 atoms; the film is strained by −1.5% and −3.4% in the plane and +2.1% along its normal", "values": {"valence_offset_eV": -1.55, "conduction_offset_eV": -2.46, "work_of_separation_J_per_m2": 2.11, "shortest_distance_across_A": 1.75, "interface_dipole_eV": -0.0, "alignment": "staggered (type II), with the lower conduction edge in Sr₃Sn₂O₇ and the higher valence edge in ScAl₃N₄"}, "standard_errors": {}, "definitions": {"valence_offset_eV": "The film's valence edge less the substrate's.", "conduction_offset_eV": "The film's conduction edge less the substrate's.", "work_of_separation_J_per_m2": "The energy to part the interface into two relaxed slabs, with the film still strained.", "shortest_distance_across_A": "The shortest distance between an atom of the substrate and one of the film.", "interface_dipole_eV": "How far joining raises the film's levels against the substrate's, from where a common vacuum level puts them."}, "search": ["the learned potential PET-MAD, with D3's dispersion, relaxed 32 placings, and has a work of separation of 2.27 J/m² for this one", "ScAl₃N₄ ends, before relaxing and in one cell of its face, in ScAl₃N₄, ScAl₃N₄ at 1.6 Å", "Sr₃Sn₂O₇ ends, before relaxing and in one cell of its face, in O₂, Sr₃Sn₂O₃ at 1.4 Å, O₄ at 2.9 Å (the cut goes through a plane of O₄, and leaves it partly filled, with O₂)", "ScAl₃N₄'s indices are on its ordered cell's axes, and its (010) is the (11-20) face of its parent wurtzite"], "other_endings": [], "bonding": "shortest distance across 1.75 Å (O–Al, the film's atom first); contacts within 1.17 times their covalent radii and 0.7 Å of both atoms' shortest: O–Al 5.3 per nm² at 1.75–1.91 Å, Sn–N 2.7 per nm² at 2.12–2.45 Å, O–Sc 1.8 per nm² at 2.14–2.17 Å, Sr–N 3.5 per nm² at 2.44–2.91 Å", "structure": {"cell_A": [[5.592, 0.0, 0.0], [0.001, 20.222, 0.0], [0.0, 0.0, 51.84]], "symbols": "Sc Al Al Al N N N N Sc Al Al Al N N N N Sc Al Al Al N N N N Sc Al Al Al N N N N Sc Al Al Al N N N N Sc Al Al Al N N N N Sc Al Al Al N N N N Sc Al Al Al N N N N Sc Al Al Al N N N N Sc Al Al Al N N N N Sc Al Al Al N N N N Sc Al Al Al N N N N Sc Al Al Al N N N N Sc Al Al Al N N N N Sc Al Al Al N N N N Sc Al Al Al N N N N Sc Al Al Al N N N N Sc Al Al Al N N N N Sc Al Al Al N N N N Sc Al Al Al N N N N Sc Al Al Al N N N N Sc Al Al Al N N N N Sc Al Al Al N N N N Sc Al Al Al N N N N O O Sr Sr Sr Sn Sn O O O O O O O Sr Sr Sr Sn Sn O O O O O O O Sr Sr Sr Sn Sn O O O O O O O Sr Sr Sr Sn Sn O O O O O O O Sr Sr Sr Sn Sn O O O O O O O Sr Sr Sr Sn Sn O O O O O O O Sr Sr Sr Sn Sn O O O O O O O Sr Sr Sr Sn Sn O O O O O O O Sr Sr Sr Sn Sn O O O O O O O Sr Sr Sr Sn Sn O O O O O O O Sr Sr Sr Sn Sn O O O O O O O Sr Sr Sr Sn Sn O O O O O O O Sr Sr Sr Sn Sn O O O O O O O Sr Sr Sr Sn Sn O O O O O", "substrate_atoms": 192, "positions_from_the_learned_potential_A": [[2.72, 4.99, 6.56], [4.48, 2.71, 7.14], [3.01, 0.13, 7.01], [4.41, 7.66, 7.05], [4.64, 4.47, 6.85], [2.86, 1.93, 6.93], [4.55, 9.41, 6.65], [2.78, 6.93, 6.93], [0.03, 10.06, 8.24], [1.87, 7.6, 8.38], [5.57, 5.1, 8.34], [1.83, 2.55, 8.39], [2.0, 9.51, 8.38], [0.0, 7.06, 8.39], [1.73, 4.41, 8.26], [0.01, 2.03, 8.44], [2.77, 5.04, 9.92], [4.69, 2.62, 10.03], [2.84, 0.04, 9.98], [4.64, 7.6, 10.01], [4.78, 4.52, 9.98], [2.82, 2.01, 9.99], [4.58, 9.48, 9.92], [2.78, 7.12, 10.0], [0.0, 10.11, 11.57], [1.91, 7.68, 11.57], [0.04, 5.11, 11.57], [1.86, 2.54, 11.57], [2.0, 9.58, 11.57], [0.04, 7.07, 11.57], [1.76, 4.41, 11.57], [0.0, 2.08, 11.57], [2.8, 5.05, 13.17], [4.7, 2.63, 13.17], [2.83, 0.05, 13.17], [4.66, 7.6, 13.17], [4.79, 4.53, 13.17], [2.84, 2.01, 13.17], [4.55, 9.47, 13.17], [2.8, 7.13, 13.17], [0.0, 10.11, 14.77], [1.91, 7.68, 14.77], [0.04, 5.11, 14.77], [1.86, 2.54, 14.77], [2.0, 9.58, 14.77], [0.04, 7.07, 14.77], [1.76, 4.41, 14.77], [0.0, 2.08, 14.77], [2.8, 5.05, 16.37], [4.7, 2.63, 16.37], [2.83, 0.05, 16.37], [4.66, 7.6, 16.37], [4.79, 4.53, 16.37], [2.84, 2.01, 16.37], [4.55, 9.47, 16.37], [2.8, 7.13, 16.37], [0.0, 10.11, 17.97], [1.91, 7.68, 17.97], [0.04, 5.11, 17.97], [1.86, 2.54, 17.97], [2.0, 9.58, 17.97], [0.04, 7.07, 17.97], [1.76, 4.41, 17.97], [0.0, 2.08, 17.97], [2.8, 5.02, 19.6], [4.73, 2.6, 19.61], [2.86, 0.04, 19.59], [4.62, 7.6, 19.52], [4.81, 4.5, 19.58], [2.85, 2.02, 19.58], [4.53, 9.46, 19.54], [2.78, 7.1, 19.54], [5.55, 10.14, 21.14], [1.83, 7.68, 21.09], [0.05, 5.09, 21.16], [1.91, 2.54, 21.2], [1.91, 9.56, 21.07], [5.58, 7.06, 21.08], [1.8, 4.43, 21.27], [0.05, 2.07, 21.23], [2.84, 5.16, 22.88], [4.78, 2.61, 22.89], [2.95, 20.2, 22.83], [4.55, 7.71, 22.59], [4.82, 4.54, 22.78], [2.92, 2.04, 22.78], [4.41, 9.56, 22.68], [2.73, 7.19, 22.7], [5.34, 9.88, 24.41], [1.72, 7.85, 24.19], [0.05, 5.44, 24.17], [1.92, 2.77, 24.24], [1.76, 9.69, 24.21], [5.54, 7.33, 24.08], [1.8, 4.71, 24.59], [0.2, 2.05, 24.47], [2.72, 15.1, 6.56], [4.48, 12.82, 7.14], [3.01, 10.24, 7.01], [4.41, 17.77, 7.05], [4.64, 14.58, 6.85], [2.86, 12.04, 6.93], [4.55, 19.52, 6.65], [2.78, 17.04, 6.93], [0.03, 20.17, 8.24], [1.87, 17.71, 8.38], [5.57, 15.21, 8.34], [1.83, 12.66, 8.39], [2.01, 19.63, 8.38], [0.0, 17.17, 8.39], [1.73, 14.52, 8.26], [0.01, 12.14, 8.44], [2.77, 15.15, 9.92], [4.69, 12.73, 10.03], [2.84, 10.15, 9.98], [4.64, 17.71, 10.01], [4.78, 14.63, 9.98], [2.82, 12.12, 9.99], [4.58, 19.59, 9.92], [2.78, 17.23, 10.0], [0.0, 20.22, 11.57], [1.91, 17.79, 11.57], [0.04, 15.22, 11.57], [1.86, 12.66, 11.57], [2.0, 19.69, 11.57], [0.04, 17.18, 11.57], [1.76, 14.53, 11.57], [0.0, 12.19, 11.57], [2.8, 15.17, 13.17], [4.7, 12.74, 13.17], [2.83, 10.16, 13.17], [4.66, 17.71, 13.17], [4.79, 14.64, 13.17], [2.84, 12.12, 13.17], [4.55, 19.58, 13.17], [2.8, 17.25, 13.17], [0.0, 20.22, 14.77], [1.91, 17.79, 14.77], [0.04, 15.22, 14.77], [1.86, 12.66, 14.77], [2.0, 19.69, 14.77], [0.04, 17.18, 14.77], [1.76, 14.53, 14.77], [0.0, 12.19, 14.77], [2.8, 15.17, 16.37], [4.7, 12.74, 16.37], [2.83, 10.16, 16.37], [4.66, 17.71, 16.37], [4.79, 14.64, 16.37], [2.84, 12.12, 16.37], [4.55, 19.58, 16.37], [2.8, 17.25, 16.37], [0.0, 20.22, 17.97], [1.91, 17.79, 17.97], [0.04, 15.22, 17.97], [1.86, 12.66, 17.97], [2.0, 19.69, 17.97], [0.04, 17.18, 17.97], [1.76, 14.53, 17.97], [0.0, 12.19, 17.97], [2.78, 15.19, 19.6], [4.67, 12.75, 19.55], [2.82, 10.17, 19.55], [4.67, 17.72, 19.6], [4.76, 14.65, 19.55], [2.82, 12.12, 19.54], [4.6, 19.6, 19.62], [2.81, 17.26, 19.55], [0.06, 20.19, 21.26], [1.93, 17.76, 21.16], [5.58, 15.19, 21.17], [1.8, 12.67, 21.1], [2.07, 19.69, 21.2], [0.04, 17.17, 21.2], [1.72, 14.53, 21.16], [5.54, 12.19, 21.13], [2.71, 15.03, 22.88], [4.58, 12.63, 22.74], [2.68, 10.18, 22.68], [4.65, 17.66, 22.86], [4.68, 14.52, 22.7], [2.73, 12.09, 22.64], [4.7, 19.55, 22.95], [2.84, 17.11, 22.65], [0.38, 20.16, 24.52], [1.88, 17.55, 24.19], [5.54, 15.01, 24.26], [1.7, 12.5, 24.19], [2.14, 19.39, 24.28], [5.58, 16.94, 24.44], [1.59, 14.3, 24.34], [5.43, 12.0, 24.36], [3.24, 1.93, 45.27], [0.44, 16.05, 45.28], [4.22, 3.94, 44.27], [4.29, 0.12, 44.11], [1.49, 17.85, 44.11], [1.59, 2.02, 44.2], [4.39, 15.96, 44.2], [1.04, 3.93, 44.68], [1.3, 0.02, 44.08], [4.09, 17.96, 44.08], [5.46, 15.68, 42.52], [2.65, 2.3, 42.51], [5.52, 2.03, 42.91], [2.73, 15.95, 42.91], [1.43, 3.93, 41.08], [4.25, 17.77, 41.34], [1.45, 0.21, 41.34], [1.45, 16.0, 41.29], [4.24, 1.98, 41.29], [4.58, 3.93, 41.03], [1.25, 18.02, 41.43], [4.05, 20.18, 41.43], [2.85, 2.22, 39.8], [0.05, 15.76, 39.81], [2.85, 16.27, 39.8], [0.06, 1.71, 39.81], [4.21, 3.93, 38.35], [4.21, 0.16, 38.35], [1.42, 17.82, 38.35], [1.45, 1.93, 38.35], [4.24, 16.05, 38.35], [1.09, 3.94, 38.35], [1.73, 20.15, 38.35], [4.53, 18.05, 38.35], [0.06, 15.75, 36.9], [2.84, 2.23, 36.89], [0.05, 1.71, 36.9], [2.85, 16.27, 36.89], [1.49, 3.94, 35.43], [4.29, 17.82, 35.43], [1.49, 0.16, 35.44], [1.46, 16.05, 35.44], [4.25, 1.93, 35.44], [4.61, 3.94, 35.43], [1.17, 18.05, 35.44], [3.97, 20.15, 35.44], [2.85, 2.22, 33.98], [0.05, 15.76, 33.98], [2.85, 16.27, 33.98], [0.06, 1.71, 33.98], [4.21, 3.93, 32.52], [4.21, 0.16, 32.52], [1.42, 17.82, 32.52], [1.45, 1.93, 32.52], [4.24, 16.05, 32.52], [1.09, 3.94, 32.53], [1.73, 20.15, 32.52], [4.53, 18.05, 32.52], [0.06, 15.75, 31.07], [2.84, 2.23, 31.06], [0.05, 1.71, 31.07], [2.85, 16.27, 31.06], [1.43, 3.94, 29.8], [4.3, 17.78, 29.7], [1.41, 0.1, 29.87], [1.5, 16.01, 29.6], [4.14, 1.83, 29.64], [4.46, 3.91, 29.55], [1.3, 18.02, 29.62], [3.97, 20.08, 29.91], [2.44, 1.71, 28.37], [0.2, 15.87, 28.0], [3.07, 15.94, 28.21], [5.09, 1.7, 27.92], [4.0, 3.74, 27.0], [3.69, 0.13, 26.64], [1.34, 17.98, 27.16], [1.11, 1.94, 26.78], [4.3, 16.41, 26.53], [1.1, 3.83, 27.4], [0.84, 20.19, 26.58], [4.39, 18.23, 27.27], [2.78, 2.15, 25.65], [2.58, 16.69, 25.57], [0.44, 12.05, 45.27], [3.23, 5.93, 45.28], [1.43, 14.05, 44.27], [1.49, 10.24, 44.11], [4.29, 7.74, 44.11], [4.39, 12.13, 44.2], [1.59, 5.85, 44.2], [3.83, 14.04, 44.68], [4.09, 10.13, 44.08], [1.3, 7.85, 44.08], [2.66, 5.57, 42.52], [5.45, 12.41, 42.51], [2.72, 12.14, 42.91], [5.52, 5.84, 42.91], [4.23, 14.05, 41.08], [1.45, 7.66, 41.34], [4.25, 10.32, 41.34], [4.24, 5.88, 41.29], [1.45, 12.09, 41.29], [1.79, 14.05, 41.03], [4.04, 7.91, 41.43], [1.25, 10.07, 41.43], [0.06, 12.34, 39.8], [2.85, 5.65, 39.81], [0.05, 6.16, 39.8], [2.85, 11.82, 39.81], [1.42, 14.05, 38.35], [1.42, 10.27, 38.35], [4.21, 7.71, 38.35], [4.24, 12.05, 38.35], [1.45, 5.94, 38.35], [3.89, 14.05, 38.35], [4.52, 10.04, 38.35], [1.73, 7.94, 38.35], [2.85, 5.64, 36.9], [0.05, 12.34, 36.89], [2.85, 11.82, 36.9], [0.06, 6.16, 36.89], [4.28, 14.05, 35.43], [1.49, 7.71, 35.43], [4.28, 10.27, 35.44], [4.25, 5.94, 35.44], [1.46, 12.05, 35.44], [1.81, 14.05, 35.43], [3.97, 7.94, 35.44], [1.18, 10.04, 35.44], [0.06, 12.34, 33.98], [2.85, 5.65, 33.98], [0.05, 6.16, 33.98], [2.85, 11.82, 33.98], [1.42, 14.05, 32.52], [1.42, 10.27, 32.52], [4.21, 7.71, 32.52], [4.24, 12.05, 32.52], [1.45, 5.94, 32.52], [3.89, 14.05, 32.53], [4.52, 10.04, 32.52], [1.73, 7.94, 32.52], [2.85, 5.64, 31.07], [0.05, 12.34, 31.06], [2.85, 11.82, 31.07], [0.06, 6.16, 31.06], [4.34, 14.07, 29.6], [1.55, 7.72, 29.77], [4.38, 10.34, 29.62], [4.29, 5.97, 29.55], [1.57, 12.08, 29.5], [1.77, 14.04, 29.7], [4.0, 7.99, 29.65], [1.31, 10.08, 29.36], [0.33, 12.41, 27.78], [2.94, 5.81, 28.01], [0.25, 6.38, 28.22], [3.24, 12.09, 28.22], [1.8, 14.27, 26.78], [1.9, 10.2, 26.77], [4.36, 7.54, 26.6], [4.53, 12.19, 26.3], [1.38, 5.63, 26.61], [4.63, 14.48, 25.85], [4.69, 10.05, 26.45], [2.0, 7.49, 25.98], [2.64, 12.14, 25.66], [5.05, 5.39, 25.81]], "relaxed_positions_A": [[2.72, 4.99, 6.56], [4.48, 2.71, 7.14], [3.01, 0.13, 7.01], [4.41, 7.66, 7.05], [4.64, 4.47, 6.85], [2.86, 1.93, 6.93], [4.55, 9.41, 6.65], [2.78, 6.93, 6.93], [0.03, 10.06, 8.24], [1.87, 7.6, 8.38], [5.57, 5.1, 8.34], [1.83, 2.55, 8.39], [2.0, 9.51, 8.38], [0.0, 7.06, 8.39], [1.73, 4.41, 8.26], [0.01, 2.03, 8.44], [2.77, 5.04, 9.92], [4.69, 2.62, 10.03], [2.84, 0.04, 9.98], [4.64, 7.6, 10.01], [4.78, 4.52, 9.98], [2.82, 2.01, 9.99], [4.58, 9.48, 9.92], [2.78, 7.12, 10.0], [0.0, 10.11, 11.57], [1.91, 7.68, 11.57], [0.04, 5.11, 11.57], [1.86, 2.54, 11.57], [2.0, 9.58, 11.57], [0.04, 7.07, 11.57], [1.76, 4.41, 11.57], [0.0, 2.08, 11.57], [2.8, 5.05, 13.17], [4.7, 2.63, 13.17], [2.83, 0.05, 13.17], [4.66, 7.6, 13.17], [4.79, 4.53, 13.17], [2.84, 2.01, 13.17], [4.55, 9.47, 13.17], [2.8, 7.13, 13.17], [0.0, 10.11, 14.77], [1.91, 7.68, 14.77], [0.04, 5.11, 14.77], [1.86, 2.54, 14.77], [2.0, 9.58, 14.77], [0.04, 7.07, 14.77], [1.76, 4.41, 14.77], [0.0, 2.08, 14.77], [2.8, 5.05, 16.37], [4.7, 2.63, 16.37], [2.83, 0.05, 16.37], [4.66, 7.6, 16.37], [4.79, 4.53, 16.37], [2.84, 2.01, 16.37], [4.55, 9.47, 16.37], [2.8, 7.13, 16.37], [0.0, 10.11, 17.97], [1.91, 7.68, 17.97], [0.04, 5.11, 17.97], [1.86, 2.54, 17.97], [2.0, 9.58, 17.97], [0.04, 7.07, 17.97], [1.76, 4.41, 17.97], [0.0, 2.08, 17.97], [2.8, 5.01, 19.61], [4.73, 2.59, 19.61], [2.86, 0.05, 19.59], [4.63, 7.6, 19.52], [4.81, 4.5, 19.59], [2.85, 2.02, 19.59], [4.53, 9.47, 19.55], [2.78, 7.09, 19.55], [5.55, 10.12, 21.15], [1.84, 7.68, 21.1], [0.05, 5.1, 21.16], [1.91, 2.54, 21.2], [1.92, 9.56, 21.08], [5.58, 7.06, 21.1], [1.79, 4.43, 21.29], [0.05, 2.05, 21.24], [2.84, 5.15, 22.89], [4.78, 2.6, 22.89], [2.94, 20.21, 22.84], [4.55, 7.71, 22.6], [4.82, 4.53, 22.8], [2.91, 2.04, 22.79], [4.41, 9.56, 22.69], [2.73, 7.18, 22.72], [5.34, 9.86, 24.43], [1.72, 7.85, 24.19], [0.05, 5.44, 24.17], [1.91, 2.76, 24.24], [1.77, 9.69, 24.22], [5.54, 7.33, 24.1], [1.79, 4.71, 24.61], [0.21, 2.03, 24.49], [2.72, 15.1, 6.56], [4.48, 12.82, 7.14], [3.01, 10.24, 7.01], [4.41, 17.77, 7.05], [4.64, 14.58, 6.85], [2.86, 12.04, 6.93], [4.55, 19.52, 6.65], [2.78, 17.04, 6.93], [0.03, 20.17, 8.24], [1.87, 17.71, 8.38], [5.57, 15.21, 8.34], [1.83, 12.66, 8.39], [2.01, 19.63, 8.38], [0.0, 17.17, 8.39], [1.73, 14.52, 8.26], [0.01, 12.14, 8.44], [2.77, 15.15, 9.92], [4.69, 12.73, 10.03], [2.84, 10.15, 9.98], [4.64, 17.71, 10.01], [4.78, 14.63, 9.98], [2.82, 12.12, 9.99], [4.58, 19.59, 9.92], [2.78, 17.23, 10.0], [0.0, 20.22, 11.57], [1.91, 17.79, 11.57], [0.04, 15.22, 11.57], [1.86, 12.66, 11.57], [2.0, 19.69, 11.57], [0.04, 17.18, 11.57], [1.76, 14.53, 11.57], [0.0, 12.19, 11.57], [2.8, 15.17, 13.17], [4.7, 12.74, 13.17], [2.83, 10.16, 13.17], [4.66, 17.71, 13.17], [4.79, 14.64, 13.17], [2.84, 12.12, 13.17], [4.55, 19.58, 13.17], [2.8, 17.25, 13.17], [0.0, 20.22, 14.77], [1.91, 17.79, 14.77], [0.04, 15.22, 14.77], [1.86, 12.66, 14.77], [2.0, 19.69, 14.77], [0.04, 17.18, 14.77], [1.76, 14.53, 14.77], [0.0, 12.19, 14.77], [2.8, 15.17, 16.37], [4.7, 12.74, 16.37], [2.83, 10.16, 16.37], [4.66, 17.71, 16.37], [4.79, 14.64, 16.37], [2.84, 12.12, 16.37], [4.55, 19.58, 16.37], [2.8, 17.25, 16.37], [0.0, 20.22, 17.97], [1.91, 17.79, 17.97], [0.04, 15.22, 17.97], [1.86, 12.66, 17.97], [2.0, 19.69, 17.97], [0.04, 17.18, 17.97], [1.76, 14.53, 17.97], [0.0, 12.19, 17.97], [2.78, 15.18, 19.59], [4.67, 12.75, 19.55], [2.82, 10.18, 19.55], [4.67, 17.72, 19.6], [4.77, 14.65, 19.56], [2.82, 12.13, 19.55], [4.6, 19.6, 19.63], [2.81, 17.26, 19.55], [0.06, 20.17, 21.28], [1.93, 17.76, 21.16], [5.58, 15.2, 21.18], [1.8, 12.68, 21.1], [2.07, 19.69, 21.21], [0.04, 17.18, 21.22], [1.72, 14.53, 21.17], [5.55, 12.18, 21.14], [2.71, 15.02, 22.88], [4.59, 12.64, 22.74], [2.68, 10.19, 22.69], [4.64, 17.66, 22.87], [4.7, 14.52, 22.71], [2.74, 12.1, 22.66], [4.69, 19.56, 22.99], [2.83, 17.1, 22.67], [0.37, 20.12, 24.57], [1.89, 17.55, 24.2], [5.55, 15.02, 24.27], [1.71, 12.51, 24.19], [2.13, 19.39, 24.29], [5.58, 16.96, 24.47], [1.59, 14.32, 24.37], [5.45, 11.99, 24.37], [3.23, 1.94, 45.28], [0.43, 16.05, 45.28], [4.21, 3.94, 44.27], [4.28, 0.13, 44.12], [1.48, 17.86, 44.12], [1.58, 2.02, 44.21], [4.38, 15.97, 44.21], [1.03, 3.94, 44.69], [1.29, 0.02, 44.09], [4.08, 17.97, 44.09], [5.45, 15.68, 42.52], [2.65, 2.3, 42.52], [5.51, 2.03, 42.92], [2.72, 15.96, 42.92], [1.43, 3.94, 41.09], [4.24, 17.77, 41.35], [1.44, 0.22, 41.35], [1.44, 16.0, 41.3], [4.24, 1.99, 41.3], [4.58, 3.94, 41.04], [1.24, 18.03, 41.44], [4.04, 20.19, 41.44], [2.85, 2.23, 39.81], [0.04, 15.76, 39.81], [2.84, 16.28, 39.81], [0.05, 1.72, 39.82], [4.21, 3.94, 38.35], [4.2, 0.17, 38.36], [1.41, 17.82, 38.35], [1.44, 1.94, 38.36], [4.24, 16.05, 38.35], [1.09, 3.94, 38.36], [1.72, 20.16, 38.36], [4.52, 18.06, 38.35], [0.05, 15.76, 36.9], [2.84, 2.23, 36.9], [0.04, 1.72, 36.9], [2.85, 16.28, 36.89], [1.48, 3.94, 35.44], [4.28, 17.83, 35.44], [1.48, 0.17, 35.45], [1.45, 16.05, 35.44], [4.25, 1.94, 35.44], [4.6, 3.94, 35.44], [1.17, 18.06, 35.44], [3.97, 20.16, 35.44], [2.85, 2.23, 33.98], [0.04, 15.76, 33.99], [2.84, 16.28, 33.98], [0.05, 1.72, 33.99], [4.21, 3.94, 32.53], [4.2, 0.17, 32.53], [1.41, 17.82, 32.53], [1.44, 1.94, 32.53], [4.24, 16.05, 32.53], [1.09, 3.94, 32.53], [1.72, 20.16, 32.53], [4.52, 18.06, 32.53], [0.05, 15.76, 31.08], [2.84, 2.23, 31.07], [0.04, 1.72, 31.08], [2.85, 16.28, 31.07], [1.42, 3.94, 29.79], [4.3, 17.78, 29.69], [1.39, 0.11, 29.84], [1.5, 16.01, 29.61], [4.13, 1.84, 29.64], [4.46, 3.92, 29.58], [1.29, 18.02, 29.66], [3.96, 20.09, 29.95], [2.43, 1.76, 28.4], [0.18, 15.88, 28.02], [3.05, 15.96, 28.22], [5.06, 1.7, 27.92], [3.97, 3.75, 27.01], [3.65, 0.13, 26.58], [1.35, 17.97, 27.18], [1.09, 1.95, 26.78], [4.31, 16.43, 26.51], [1.06, 3.84, 27.41], [0.89, 20.19, 26.64], [4.4, 18.25, 27.27], [2.76, 2.17, 25.67], [2.58, 16.7, 25.59], [0.43, 12.05, 45.28], [3.23, 5.94, 45.28], [1.42, 14.05, 44.27], [1.48, 10.24, 44.12], [4.28, 7.75, 44.12], [4.38, 12.13, 44.21], [1.59, 5.86, 44.21], [3.83, 14.05, 44.69], [4.08, 10.13, 44.09], [1.29, 7.86, 44.09], [2.65, 5.57, 42.52], [5.44, 12.42, 42.52], [2.71, 12.14, 42.92], [5.51, 5.85, 42.92], [4.22, 14.05, 41.09], [1.45, 7.66, 41.35], [4.24, 10.33, 41.35], [4.24, 5.89, 41.3], [1.44, 12.1, 41.3], [1.78, 14.05, 41.04], [4.04, 7.92, 41.44], [1.24, 10.08, 41.44], [0.05, 12.34, 39.81], [2.84, 5.65, 39.81], [0.05, 6.17, 39.81], [2.85, 11.83, 39.82], [1.41, 14.05, 38.35], [1.41, 10.28, 38.36], [4.21, 7.71, 38.35], [4.23, 12.05, 38.36], [1.44, 5.94, 38.35], [3.88, 14.05, 38.36], [4.52, 10.05, 38.36], [1.72, 7.95, 38.35], [2.85, 5.65, 36.9], [0.04, 12.34, 36.9], [2.84, 11.83, 36.9], [0.05, 6.16, 36.89], [4.28, 14.05, 35.44], [1.48, 7.71, 35.44], [4.27, 10.28, 35.45], [4.25, 5.94, 35.44], [1.45, 12.05, 35.44], [1.8, 14.05, 35.44], [3.96, 7.95, 35.44], [1.17, 10.05, 35.44], [0.05, 12.34, 33.98], [2.84, 5.65, 33.99], [0.05, 6.17, 33.98], [2.85, 11.83, 33.99], [1.41, 14.05, 32.53], [1.41, 10.28, 32.53], [4.21, 7.71, 32.53], [4.23, 12.05, 32.53], [1.44, 5.94, 32.53], [3.88, 14.05, 32.53], [4.52, 10.05, 32.53], [1.72, 7.95, 32.53], [2.85, 5.65, 31.08], [0.04, 12.34, 31.07], [2.84, 11.83, 31.08], [0.05, 6.16, 31.07], [4.34, 14.08, 29.57], [1.54, 7.73, 29.76], [4.38, 10.36, 29.57], [4.27, 5.98, 29.56], [1.55, 12.1, 29.51], [1.76, 14.05, 29.74], [3.98, 8.0, 29.7], [1.29, 10.09, 29.39], [0.29, 12.44, 27.83], [2.91, 5.81, 28.04], [0.22, 6.38, 28.24], [3.2, 12.11, 28.24], [1.8, 14.26, 26.8], [1.9, 10.21, 26.78], [4.34, 7.54, 26.6], [4.54, 12.21, 26.28], [1.36, 5.63, 26.61], [4.64, 14.49, 25.86], [4.69, 10.06, 26.49], [1.99, 7.49, 26.0], [2.64, 12.14, 25.67], [5.03, 5.4, 25.81]], "largest_force_eV_per_A": 0.013}, "notes_on_the_results": {"warnings": ["Sr₃Sn₂O₇'s bare levels, and so the dipole, are those of its partly filled plane, and may be far from a real surface's. So may the line-up, where the crystals hardly bond.", "The joined cell has rearranged, moving an atom of O in Sr₃Sn₂O₇ by 2.9 Å, and another search could end elsewhere."]}, "run_times": ["structure search with the learned potential PET-MAD and D3 (360 atoms): 1,420 s on 16 vCPUs (AMD EPYC).", "r²SCAN+rVV10 potentials and edges of a bulk crystal in our DFT code, 2 runs (8 to 24 atoms): 4 to 11 s each on 16 vCPUs (AMD EPYC).", "HSE06 band edges of a bulk crystal in our DFT code (8 atoms): 8 s on 16 vCPUs (AMD EPYC).", "HSE06 band edges of a bulk crystal in our DFT code (24 atoms): 8 s on 60 vCPUs (AMD EPYC).", "r²SCAN+rVV10 relaxation of a slab in our DFT code (360 atoms): 1,455 s on 60 vCPUs (Intel Xeon).", "r²SCAN+rVV10 single point of a slab in our DFT code (360 atoms): 426 s on 60 vCPUs (Intel Xeon).", "r²SCAN+rVV10 relaxation of a slab in our DFT code, 2 runs (168 to 192 atoms): 151 to 251 s each on 16 vCPUs (AMD EPYC).", "r²SCAN+rVV10 single point of a slab in our DFT code, 2 runs (168 to 192 atoms): 79 to 224 s each on 16 vCPUs (AMD EPYC, Intel Xeon)."]}